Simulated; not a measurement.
{"formula": "RaFeN3", "space_group": "Cmcm", "property": "altermagnetism and spin splitting", "method": {"name": "r²SCAN", "program": "dft", "known_error": "Its classing of a given order agreed with a second analysis for all 137 antiferromagnets in our tests, so it is as sure as the calculated order and structure."}, "notes": ["In the calculated order, spins are opposed in all of the Fe–Fe pairs at 3.65 Å and in none at 4.21 Å. The real crystal's pattern can be another.", "The values leave out spin–orbit coupling.", "The remaining notes are on the crystal's structure and ground state.", "Nearly all the compounds of Ra from which the hull is built are copies of like elements' compounds, so a missing competing phase is likelier than usual.", "r²SCAN can choose the wrong magnetic order, or give one to a crystal that really has none."], "caution": "The crystal's structure or ground state is in some doubt; see the notes after the results.", "structure": {"cell": {"a": 4.206, "b": 12.94, "c": 5.89}, "sites": [["Ra", "4c", 0, 0.377, 0.25], ["Fe", "4c", 0, 0.0834, 0.25], ["N", "4a", 0, 0, 0], ["N", "8g", 0.1466, 0.6724, 0.25]], "relaxed_in": "r²SCAN", "starting_structure": "a guess, made by putting other elements into another crystal's structure, with its cell estimated from like compounds, by learned potentials and a fit to DFT's volumes"}, "values": {"is_altermagnet": false, "largest_spin_moment_within_a_sphere_μB": 2.51}, "ground_state": {"method": "r²SCAN", "program": "dft", "energy_above_hull_meV_per_atom": 0, "magnetic_order": "antiferromagnetic"}, "notes_on_the_results": {"notes": ["It isn't an altermagnet, since an inversion takes one spin's atoms to the other's, which makes the two spins' bands the same at every k-point. None of the orders that were searched is one.", "The remaining notes are on the crystal's structure and ground state.", "Without a U, the gap in r²SCAN of a compound with moments on an open d shell can be several times too narrow."]}}